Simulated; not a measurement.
{"material": "amorphous As₄₀Te₄₈.₆S₁₁.₄", "family": "chalcogenide glasses", "design": {"Ge": 0, "As": 40, "Sb": 0, "Si": 0, "Ga": 0, "chalcogens": {"Te": 81, "S": 19}}, "nominal_atomic_percent": {"As": 40, "Te": 48.6, "S": 11.4}, "method": "One small cell of this glass, which a learned potential quenched from the melt. r²SCAN-D3 in the DFT code relaxed the atoms without spin, in a cell whose volume the potential had set, and HSE06 was run on the result. A gap lies between a cell's highest filled and lowest empty levels at Γ. The gap without tail states leaves about four orbitals per hundred atoms out of each band. The formation energy is from the elements' crystals, with no correction. The quench is many orders of magnitude faster than any real melt's, and the glass has no hydrogen or pores, so a deposited film may be denser or lighter. This composition may crystallise or unmix when it is really melted. In tests r²SCAN-D3 lowered the potential's resting cells by 20 to 75 meV/atom, so the potential's structures are approximate.", "check_against_measurements": "None of these values has been checked against measurements.", "atoms_in_the_cell": {"As": 32, "S": 9, "Te": 38}, "shows_crystalline_order": false, "formation_energy_ev_per_atom": 0.093, "r2scan_gap_ev": 0.613, "r2scan_gap_without_tail_states_ev": 1.028, "hse06_gap_ev": 0.932, "hse06_gap_without_tail_states_ev": 1.378, "relaxation": {"converged": true, "steps": 18, "energy_change_ev": -2.06, "largest_force_left_ev_per_angstrom": 0.051}, "structure_from_the_learned_potential": {"cubic_cell_side_angstrom": 13.53, "positions_angstrom": {"As": [[11.104, 9.377, 2.798], [6.55, 2.892, 10.945], [9.05, 2.814, 11.323], [6.482, 4.727, 12.664], [1.762, 1.258, 2.855], [1.035, 9.616, 5.379], [0.372, 4.11, 11.68], [0.805, 3.35, 7.828], [8.95, 4.794, 12.866], [1.316, 0.919, 10.092], [13.36, 9.488, 1.707], [2.233, 5.118, 8.892], [9.617, 7.69, 5.324], [4.457, 5.61, 6.229], [9.7, 12.127, 10.308], [6.314, 13.405, 6.008], [0.511, 12.623, 2.916], [6.089, 11.191, 4.895], [8.632, 10.622, 6.838], [11.357, 4.928, 6.642], [6.704, 5.266, 3.035], [2.426, 9.622, 11.244], [8.296, 0.481, 4.642], [9.727, 5.242, 4.829], [3.08, 8.643, 1.315], [3.275, 11.544, 12.644], [11.219, 0.42, 12.5], [1.395, 1.663, 0.423], [2.541, 8.529, 8.006], [11.74, 0.07, 2.569], [7.164, 12.238, 8.074], [5.266, 8.565, 2.56]], "S": [[0.367, 8.847, 7.417], [8.726, 0.109, 8.903], [2.998, 10.417, 9.228], [13.053, 2.398, 10.392], [11.709, 8.491, 4.789], [6.496, 6.943, 1.532], [9.12, 1.219, 12.917], [2.205, 1.598, 8.087], [3.198, 9.473, 6.004]], "Te": [[10.666, 10.38, 8.527], [6.387, 3.228, 1.28], [1.066, 5.197, 1.19], [1.321, 4.14, 5.384], [3.677, 11.589, 3.835], [0.956, 12.709, 13.084], [4.206, 0.363, 2.417], [0.066, 6.118, 9.977], [6.128, 10.398, 0.875], [13.088, 12.614, 9.173], [12.175, 0.98, 6.975], [12.311, 2.115, 0.783], [12.62, 2.647, 4.545], [6.409, 7.361, 5.699], [7.714, 4.679, 8.461], [10.366, 7.105, 7.781], [4.133, 5.084, 3.674], [5.589, 1.002, 12.56], [2.947, 3.827, 11.07], [9.267, 6.677, 11.042], [5.226, 8.426, 11.887], [12.961, 8.087, 13.036], [1.271, 7.546, 2.995], [4.349, 12.926, 10.661], [0.468, 12.331, 5.572], [10.944, 11.926, 0.656], [10.218, 7.213, 1.517], [13.25, 10.149, 11.11], [5.855, 3.438, 6.847], [9.135, 8.965, 12.62], [7.642, 11.97, 2.901], [7.56, 10.62, 10.883], [10.023, 2.966, 7.787], [3.2, 6.532, 13.282], [10.125, 12.277, 5.302], [5.161, 6.688, 9.681], [11.539, 5.114, 2.931], [6.541, 8.641, 8.152]]}}, "structure_relaxed_by_dft": {"cubic_cell_side_angstrom": 13.53, "positions_angstrom": {"As": [[11.184, 9.455, 2.644], [6.352, 2.843, 11.325], [8.877, 2.711, 11.447], [6.473, 4.715, 13.022], [1.696, 1.177, 2.591], [1.318, 9.663, 5.064], [0.521, 3.918, 11.376], [0.71, 3.057, 7.433], [8.965, 4.729, 12.995], [1.522, 0.698, 9.728], [13.378, 9.285, 1.465], [1.93, 5.076, 8.371], [9.726, 7.848, 5.298], [4.431, 6.136, 6.523], [9.622, 11.995, 10.566], [6.772, 0.348, 6.221], [0.644, 12.449, 2.512], [6.397, 11.687, 5.073], [8.977, 10.883, 6.813], [11.078, 4.663, 6.458], [6.254, 5.104, 3.455], [2.45, 9.579, 11.065], [8.713, 0.916, 4.777], [9.561, 5.424, 4.664], [3.028, 8.52, 1.416], [3.287, 11.423, 12.572], [10.969, 0.197, 12.236], [1.582, 1.498, 0.136], [2.623, 8.701, 7.901], [11.931, 0.026, 2.305], [7.453, 12.421, 8.043], [5.054, 8.462, 2.927]], "S": [[0.515, 8.834, 7.008], [8.843, 0.142, 9.291], [2.874, 10.632, 9.115], [13.274, 2.069, 10.223], [11.802, 8.645, 4.652], [6.283, 6.775, 1.984], [9.035, 1.094, 13.017], [2.266, 1.467, 7.666], [3.444, 9.464, 5.929]], "Te": [[10.561, 10.22, 8.724], [6.69, 3.184, 1.619], [1.132, 4.997, 1.214], [0.944, 3.658, 4.889], [3.857, 12.142, 4.676], [0.899, 12.629, 12.716], [4.274, 0.724, 2.929], [13.253, 5.769, 9.659], [6.042, 10.27, 1.359], [13.372, 12.357, 8.806], [12.069, 0.793, 7.148], [12.515, 1.981, 0.587], [11.918, 2.607, 4.407], [6.71, 7.345, 5.957], [7.496, 4.783, 8.729], [10.606, 7.094, 7.65], [3.688, 5.328, 4.145], [5.326, 1.033, 12.973], [3.009, 3.89, 10.429], [9.491, 6.384, 10.979], [5.467, 8.506, 12.368], [12.95, 7.865, 12.864], [1.062, 7.292, 2.857], [4.693, 12.805, 10.837], [0.517, 12.215, 5.257], [10.807, 11.835, 0.488], [9.745, 7.469, 1.795], [13.271, 9.975, 11.089], [5.311, 3.795, 7.325], [9.493, 8.93, 12.145], [7.852, 12.472, 3.025], [7.395, 10.595, 11.278], [9.45, 2.995, 7.664], [3.282, 6.482, 13.358], [10.481, 12.651, 5.376], [5.375, 6.924, 9.898], [11.264, 5.286, 2.714], [6.409, 8.928, 8.212]]}}, "run_times": ["a learned potential's quench at 0.5 K/ps in LAMMPS, 4 melts to a run, 4 runs (399 to 401 atoms): 6,819 to 6,935 s each on 4 vCPUs (AMD EPYC).", "a learned potential's quench of 6 small cells in LAMMPS (80 atoms): 218 s on 4 vCPUs (AMD EPYC).", "r²SCAN-D3 relaxation, 6 runs (79 to 80 atoms): 253 to 801 s each on 16 vCPUs (Intel Xeon).", "r²SCAN-D3 single point, 6 runs (79 to 80 atoms): 22 to 59 s each on 16 vCPUs (Intel Xeon).", "HSE06 single point, 6 runs (79 to 80 atoms): 197 to 455 s each on 16 vCPUs (AMD EPYC, Intel Xeon)."]}